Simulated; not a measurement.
{"series": "Single impacts of Ar on bare amorphous Al₂O₃, along the normal, aimed at point 1 of an evenly scattered sequence", "what_changes": "the impact's energy", "about": "These values are gathered from the members' own records, and the series may have further members that aren't given here. A pair of members is compared in the methods that have both. The methods disagree on it if two put it in opposite orders, each by more than any stated margin, and it's otherwise too close to tell if one is within that margin. Signs are counted likewise. A percentage is null where the mean size is within the margin. Agreement between methods doesn't show that they're right.", "quantities": [{"quantity": "the share of its energy that the projectile takes away, in %", "methods_and_checks": ["Each value is from one trajectory of a neutral atom into a slab at rest, by Born–Oppenheimer dynamics in VASP in the functional that is named. It hasn't been checked against measurements. The periodic cells are small, which can change what leaves and the damage. Such cells were tested against much larger ones with Ar, on a learned potential. Where either cell lost an atom off its top, both lost as many in about 70%. The counts of broken bonds differed by 28% of their mean. Bonds are judged by distance."], "members": [{"member": "15 eV", "note": "In r²SCAN: The Ar is reflected, and keeps 1.53 eV (10.2% of its energy). Nothing else leaves within 546 fs. Once relaxed, atoms of the slab that have moved by over 1 Å: 2 Al and 3 O (the deepest began 4.1 Å beneath the host's top). The furthest move is 1.41 Å. Bonds between its remaining atoms that are broken: 5 Al–O. New ones: 7 Al–O (1.80 to 2.17 Å). Its own record lists a doubt.", "r²SCAN": 10.2}, {"member": "25 eV", "note": "In r²SCAN: The Ar is reflected, and keeps 1.69 eV (6.8% of its energy). Nothing else leaves within 242 fs. Once relaxed, atoms of the slab that have moved by over 1 Å: 2 Al and 3 O (the deepest began 4.1 Å beneath the host's top). The furthest move is 1.41 Å. Bonds between its remaining atoms that are broken: 5 Al–O. New ones: 7 Al–O (1.80 to 2.18 Å).", "r²SCAN": 6.8}, {"member": "35 eV", "note": "In r²SCAN: The Ar is reflected, and keeps 1.98 eV (5.6% of its energy). Nothing else leaves within 256 fs. Once relaxed, atoms of the slab that have moved by over 1 Å: 2 Al and 4 O (the deepest began 4.1 Å beneath the host's top). The furthest move is 1.43 Å. Bonds between its remaining atoms that are broken: 6 Al–O. New ones: 9 Al–O (1.81 to 2.18 Å).", "r²SCAN": 5.6}, {"member": "50 eV", "note": "In r²SCAN: The Ar is reflected, and keeps 2.16 eV (4.3% of its energy). Nothing else leaves within 232 fs. Once relaxed, atoms of the slab that have moved by over 1 Å: 2 Al and 3 O (the deepest began 4.1 Å beneath the host's top). The furthest move is 1.41 Å. Bonds between its remaining atoms that are broken: 5 Al–O. New ones: 7 Al–O (1.80 to 2.19 Å).", "r²SCAN": 4.3}]}, {"quantity": "the projectile's greatest depth beneath the host's highest atom, in Å", "methods_and_checks": ["Each value is from one trajectory of a neutral atom into a slab at rest, by Born–Oppenheimer dynamics in VASP in the functional that is named. It hasn't been checked against measurements."], "members": [{"member": "15 eV", "note": "Its own record lists a doubt.", "r²SCAN": -0.2}, {"member": "25 eV", "r²SCAN": 0.04}, {"member": "35 eV", "r²SCAN": 0.26}, {"member": "50 eV", "r²SCAN": 0.62}]}, {"quantity": "the greatest kinetic energy of any of the slab's atoms, in eV", "methods_and_checks": ["Each value is from one trajectory of a neutral atom into a slab at rest, by Born–Oppenheimer dynamics in VASP in the functional that is named. It hasn't been checked against measurements."], "members": [{"member": "15 eV", "note": "Its own record lists a doubt.", "r²SCAN": 3.01}, {"member": "25 eV", "r²SCAN": 6.29}, {"member": "35 eV", "r²SCAN": 10.53}, {"member": "50 eV", "r²SCAN": 17.38}]}, {"quantity": "the potential energy at the step with the greatest force on the projectile, in eV", "methods_and_checks": ["Single points in VASP on structures from one r²SCAN trajectory for each member, counted from the slab at rest and the projectile far away. All the methods share those structures, and what an impact leaves is partly chance, so their agreement doesn't make a jump between members a trend. No such energy has been checked against a measurement."], "members": [{"member": "15 eV", "note": "Its own record lists a doubt.", "r²SCAN": 8.93, "r²SCAN+rVV10": 8.78, "PBEsol": 8.68, "RPBE": 9.81}, {"member": "25 eV", "r²SCAN": 13.51, "r²SCAN+rVV10": 13.35, "PBEsol": 13.12, "RPBE": 14.43}, {"member": "35 eV", "r²SCAN": 17.59, "r²SCAN+rVV10": 17.42, "PBEsol": 17.09, "RPBE": 18.54}, {"member": "50 eV", "r²SCAN": 21.41, "r²SCAN+rVV10": 21.25, "PBEsol": 20.77, "RPBE": 22.29}], "agreement": {"margin": 0.2, "all methods": {"on_each_member's_sign": {"agree": 4, "disagree": 0}, "on_each_pair's_order": {"agree": 6, "disagree": 0}}, "r²SCAN+rVV10 against r²SCAN": {"on_each_member's_sign": {"agree": 4, "disagree": 0}, "on_each_pair's_order": {"agree": 6, "disagree": 0}, "mean_difference": -0.16, "mean_absolute_difference_as_percent_of_the_mean_size": 1.0, "mean_absolute_difference_in_changes_between_members_as_percent_of_their_mean_size": 0.1}, "PBEsol against r²SCAN": {"on_each_member's_sign": {"agree": 4, "disagree": 0}, "on_each_pair's_order": {"agree": 6, "disagree": 0}, "mean_difference": -0.445, "mean_absolute_difference_as_percent_of_the_mean_size": 2.9, "mean_absolute_difference_in_changes_between_members_as_percent_of_their_mean_size": 3.1}, "RPBE against r²SCAN": {"on_each_member's_sign": {"agree": 4, "disagree": 0}, "on_each_pair's_order": {"agree": 6, "disagree": 0}, "mean_difference": 0.907, "mean_absolute_difference_as_percent_of_the_mean_size": 5.9, "mean_absolute_difference_in_changes_between_members_as_percent_of_their_mean_size": 0.6}}}, {"quantity": "the lasting energy of the relaxed slab and of all that left it, in eV", "methods_and_checks": ["Single points in VASP on structures from one r²SCAN trajectory for each member, counted from the slab at rest and the projectile far away. All the methods share those structures, and what an impact leaves is partly chance, so their agreement doesn't make a jump between members a trend. No such energy has been checked against a measurement. The periodic cells are small, which can change what leaves and the damage. Such cells were tested against much larger ones with Ar, on a learned potential. Where either cell lost an atom off its top, both lost as many in about 70%. The counts of broken bonds differed by 28% of their mean. Bonds are judged by distance."], "members": [{"member": "15 eV", "note": "Its own record lists a doubt.", "r²SCAN": 1.44, "r²SCAN+rVV10": 1.37, "PBEsol": 1.32, "RPBE": 1.87}, {"member": "25 eV", "r²SCAN": 1.47, "r²SCAN+rVV10": 1.39, "PBEsol": 1.33, "RPBE": 1.91}, {"member": "35 eV", "r²SCAN": 1.77, "r²SCAN+rVV10": 1.67, "PBEsol": 1.41, "RPBE": 2.04}, {"member": "50 eV", "r²SCAN": 1.46, "r²SCAN+rVV10": 1.38, "PBEsol": 1.31, "RPBE": 1.89}], "agreement": {"margin": 0.3, "all methods": {"on_each_member's_sign": {"agree": 4, "disagree": 0}, "on_each_pair's_order": {"agree": 0, "disagree": 0, "too_close_to_tell": 6}}, "r²SCAN+rVV10 against r²SCAN": {"on_each_member's_sign": {"agree": 4, "disagree": 0}, "on_each_pair's_order": {"agree": 0, "disagree": 0, "too_close_to_tell": 6}, "mean_difference": -0.0825, "mean_absolute_difference_as_percent_of_the_mean_size": 5.4, "mean_absolute_difference_in_changes_between_members_as_percent_of_their_mean_size": null}, "PBEsol against r²SCAN": {"on_each_member's_sign": {"agree": 4, "disagree": 0}, "on_each_pair's_order": {"agree": 0, "disagree": 0, "too_close_to_tell": 6}, "mean_difference": -0.192, "mean_absolute_difference_as_percent_of_the_mean_size": 12.5, "mean_absolute_difference_in_changes_between_members_as_percent_of_their_mean_size": null}, "RPBE against r²SCAN": {"on_each_member's_sign": {"agree": 4, "disagree": 0}, "on_each_pair's_order": {"agree": 0, "disagree": 0, "too_close_to_tell": 6}, "mean_difference": 0.393, "mean_absolute_difference_as_percent_of_the_mean_size": 25.6, "mean_absolute_difference_in_changes_between_members_as_percent_of_their_mean_size": null}}}]}